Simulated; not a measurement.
{"property": "local vibrational modes of a defect", "host": "Hf₀.₅Zr₀.₅O₂ in hafnia's polar orthorhombic form, with Hf and Zr in alternate (001) planes", "formula": "HfZrO4", "defect": "C on a site of O paired with Sc on a site of Hf", "symbol": "C_O–Sc_Hf", "charge": "+2", "space_group_of_the_host": "Pc", "series": ["Local modes of C on a site of O paired with another defect, in Hf₀.₅Zr₀.₅O₂ in hafnia's polar orthorhombic form, with Hf and Zr in alternate (001) planes", "Local modes of C_O–Sc_Hf in Hf₀.₅Zr₀.₅O₂ in hafnia's polar orthorhombic form, with Hf and Zr in alternate (001) planes, by charge", "Local modes of C_O–Sc_Hf(+2) across hosts"], "method": "Every value is calculated by DFT, and not measured, in the plane-wave PAW program VASP 6.6.1, and is in the meta-GGA r²SCAN unless it's under another method's name. The cell has 96 sites, on the lattice of r²SCAN in our DFT code, with one mean-value k-point, a cutoff of 500 eV and the PAW files C_GW_new, Hf_sv_GW, O_GW_new, Sc_sv_GW and Zr_sv_GW. Its charge has a uniform background, and its forces no correction for that. Each run began with a rough one in PBEsol, from neutral atoms, whose mismatch in charge can set off a BRMIX warning there. The form and spin that it starts from were the lowest at this charge in HSE06, in a search of many sites, shapes and spins in our DFT code, on an earlier build, in which this charge is stable for some Fermi levels. That leaves out states whose carrier spreads into the host's bands. Such a search misses a lower form in about 4% of cases. r²SCAN relaxed that start, and moved the light atom (C#1) by ±0.02 Å along three axes. The other force constants began as the perfect supercell's in r²SCAN, with guessed springs for new bonds. Those that a local mode needs were then calculated, by further moves along it, until at least 95% of it lay along calculated moves. That analysis is by our own code. To compare methods, the screened hybrid HSE06 and the GGAs PBEsol and RPBE were each set to relax the defect in that cell, and to move it there along the highest of those modes, up to three (only the highest of a degenerate set), allowing for a small change in their shape. All keep that one lattice. Each method's own would change its values. There is no dispersion term, spin–orbit coupling, temperature or zero-point expansion of the lattice.", "lab_check": "For modes of heavier atoms, r²SCAN passed a check against 45 measured lines in semiconductors, with none in an oxide. It found no mode for one. Its harmonic values of the rest were 2.0% off on average and 9% at worst, and its changes between defects in one host were 8% off, with the right sign in 269 of the 270 that were over 3%. HSE06 was about 2% off, and PBEsol and RPBE 3 to 4% too low. Over both H and heavier atoms, 45 isotope shifts were 4.6% off. Most of the measured lines were read in abstracts, reviews and tables, and no mode in a gap of the host's bands was among them.", "known_error": "In 95 defects in oxides, nitrides and other crystals with wide gaps, a cell of about twice this size changed local modes by 0.5% on average and 2.6% at most, but for one that relaxed otherwise. A 2×2×2 k-mesh changed those of about 120 defects by 0.2% on average and 3% at most. Harder PAW files at 950 eV changed 115 defects' modes by 0.5% on average and 7% at most. Moving every atom changed three defects' by at most 0.2%. A mode near a band's edge can count as local in one cell and not in another, and one can be missed if it's weakly localised, above all in a gap, or if it lies mostly on a displaced neighbour. Under 1,000 cm⁻¹ HSE06's values, which come from its forces, are now and then rough. ", "definitions": "A local mode here lies outside the perfect crystal's phonon bands (over 1% above their top, or in a gap and 2.5% clear of them), and has at least 30% of its kinetic energy on the light atoms and their neighbours. The defect's other atoms may have modes of their own, which are given apart, and only where they were calculated and lie over 2% above the bands. The point group is that of the atoms within about 3 Å of the defect, to 0.05 Å. Modes that it makes degenerate are given as one, at their mean, since the cell's shape and its k-points can split them, and can lower the point group too. Wavenumbers are harmonic unless they're called anharmonic, and are for each element's commonest isotope. Whether a mode shows in infrared absorption or Raman scattering isn't calculated. A light atom's force constants and own wavenumbers are with every other atom held, along its three principal axes, and aren't lines of a spectrum. Its quartiles are those of the wavenumbers among which its kinetic energy along that axis is shared once all atoms move. Inside the host's bands these are rough, since they rest mostly on the perfect crystal's force constants, and are no sharp lines. A small v is a vacancy.", "notes": ["In the search this charge was stable over less than 0.15 eV of Fermi levels in HSE06, so it may not occur in equilibrium."], "structure_in_r²SCAN": {"shape": "One C lies between the sites, with 2 O at 1.36 to 1.42 Å, 1 Zr at 2.22 Å, 1 Sc at 2.26 Å and 1 Hf at 2.66 Å. One Sc lies 0.30 Å from a 7-fold site of Hf, with 6 O at 2.05 to 2.17 Å and 1 C at 2.26 Å. A 3-fold site of O is empty, 1.57 Å from the C and 2.36 Å from the Sc. Those two atoms are 2.26 Å apart.", "point_group": "C1", "atoms_Å": {"C#1": "0.000 0.000 0.000", "O#2": "-0.198 0.126 -1.341", "O#3": "-1.259 0.079 0.655", "Zr#4": "0.403 1.388 1.684", "Sc#5": "0.769 -1.804 -1.127", "Hf#6": "-2.078 1.274 -1.060"}, "largest_force_left_eV/Å": 0.008}, "electrons_in_r²SCAN": {"net_spin_μB": 1, "moments_in_the_atoms'_spheres_μB": {"C#1": 0.35, "O#2": 0.09, "Zr#4": 0.09, "Sc#5": 0.06}, "least_gap_within_one_spin_at_the_k_point_eV": 2.62, "energies_of_other_net_spins_above_it_unrelaxed_eV": {"3 μB": 4.29}}, "top_of_the_host's_phonon_bands_in_r²SCAN": "784 cm⁻¹, from the force constants of a perfect cell of 144 sites. Those lack the long-range field of the longest longitudinal optical waves, which may lie higher, or in a gap. Without that field a gap among the optical bands can also close, and a mode in it then isn't listed.", "local_modes": [{"r²SCAN_wavenumber_cm⁻¹": 1133, "degeneracy": 1, "lies": "45% above the host's phonon bands", "motion": "It mainly stretches O#2–C#1.", "shares_of_its_kinetic_energy": {"C#1": 0.65, "O#2": 0.32, "O#3": 0.02}, "moves_for_a_longest_of_1": {"C#1": "0.43 0.03 0.90", "O#2": "-0.15 0.08 -0.58", "O#3": "-0.16 0.00 0.01"}, "changes_of_bonds_with_those_moves": {"C#1–O#2": 1.55, "C#1–O#3": 0.1, "C#1–Zr#4": -0.81, "C#1–Sc#5": 0.33, "C#1–Hf#6": 0.69}, "isotopes_in_r²SCAN": [{"change": "¹³C in place of ¹²C at C#1", "wavenumber_cm⁻¹": 1105, "shift_cm⁻¹": -28.5}, {"change": "¹⁸O in place of ¹⁶O at O#2", "wavenumber_cm⁻¹": 1113, "shift_cm⁻¹": -19.9}], "by_method_cm⁻¹": {"r²SCAN": 1133, "HSE06": 1180, "PBEsol": 1136, "RPBE": 1119}, "methods'_range_as_%_of_their_mean": 5.3}, {"r²SCAN_wavenumber_cm⁻¹": 903, "degeneracy": 1, "lies": "15% above the host's phonon bands", "motion": "It mainly stretches O#3–C#1.", "shares_of_its_kinetic_energy": {"C#1": 0.63, "O#3": 0.31}, "moves_for_a_longest_of_1": {"C#1": "0.86 -0.21 -0.46", "O#2": "-0.11 0.00 0.11", "O#3": "-0.58 -0.03 0.18", "Sc#5": "-0.01 0.06 0.01"}, "changes_of_bonds_with_those_moves": {"C#1–O#2": -0.4, "C#1–O#3": 1.58, "C#1–Zr#4": 0.34, "C#1–Sc#5": -0.74, "C#1–Hf#6": 0.59}, "isotopes_in_r²SCAN": [{"change": "¹³C in place of ¹²C at C#1", "wavenumber_cm⁻¹": 881, "shift_cm⁻¹": -21.9}, {"change": "¹⁸O in place of ¹⁶O at O#3", "wavenumber_cm⁻¹": 888, "shift_cm⁻¹": -15.1}], "by_method_cm⁻¹": {"r²SCAN": 903, "HSE06": 972, "PBEsol": 915, "RPBE": 879}, "methods'_range_as_%_of_their_mean": 10.2}], "light_atoms_in_r²SCAN": [{"atom": "C#1", "neighbours_Å": {"O#2": 1.362, "O#3": 1.421, "Zr#4": 2.22, "Sc#5": 2.261, "Hf#6": 2.658}, "principal_axes": [{"axis": "-0.42 -0.08 -0.90", "force_constant_eV/Å²": 39.8, "own_wavenumber_cm⁻¹": 950, "quartiles_cm⁻¹": [540, 1130, 1130]}, {"axis": "0.88 -0.28 -0.39", "force_constant_eV/Å²": 25.3, "own_wavenumber_cm⁻¹": 758, "quartiles_cm⁻¹": [430, 900, 900]}, {"axis": "0.22 0.96 -0.19", "force_constant_eV/Å²": 10.4, "own_wavenumber_cm⁻¹": 486, "quartiles_cm⁻¹": [350, 520, 550]}]}], "bonds_by_method_Å": {"C#1–O#2": {"r²SCAN": 1.362, "HSE06": 1.354, "PBEsol": 1.359, "RPBE": 1.367}}, "host_crystal": {"primitive_cell_Å": ["0.0000 5.0511 0.0000", "-0.0077 0.0000 5.0781", "5.2654 0.0000 -0.0080"], "supercell_matrices": {"96 sites": [[0, 0, 2], [1, 2, 0], [-2, 0, 1]]}}, "run_times": ["r²SCAN relaxation, force constants and local modes, in VASP, in the small cell (96 atoms): 5,799 s on 16 vCPUs (AMD EPYC).", "HSE06 relaxation and displacements, in VASP, in the small cell (96 atoms): 13,938 s on 32 vCPUs (AMD EPYC).", "PBEsol relaxation and displacements, in VASP, in the small cell (96 atoms): 1,576 s on 16 vCPUs (AMD EPYC).", "RPBE relaxation and displacements, in VASP, in the small cell (96 atoms): 2,028 s on 16 vCPUs (AMD EPYC).", "r²SCAN single point at another spin, in VASP, in the small cell (96 atoms): 454 s on 16 vCPUs (AMD EPYC)."]}